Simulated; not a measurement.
{"formula": "Zr6PdIn2", "space_group": "P-62m", "property": "plasma frequency and Fermi velocity", "method": {"name": "r²SCAN", "program": "The DFT code and BoltzTraP2 26.3.1", "known_error": "In our tests on 28 metals, its plasma frequencies missed the measured ones by 13% in the median and were mostly too high, most of all in the magnets Fe and FeSn, at 1.7 and 2.6 times the measured."}, "notes": ["BoltzTraP2 interpolated the bands from 1664 irreducible k-points. The sums over the Fermi surface are at 300 K, without spin–orbit coupling. The plasma frequency is Drude's, unscreened. All electrons are taken to have one mean free path λ, which isn't calculated. Correlations that make electrons heavier are left out.", "These are the figures of the magnetic order that is given, and can change much with that order."], "caution": "The crystal's structure or ground state is in some doubt; see the notes after the results.", "values": {"plasma_frequency_eV": 2.22, "rms_fermi_velocity_1e5_m_per_s": 2.14, "resistivity_times_mean_free_path_1e-16_ohm_m2": 23.8, "lowest_plasma_frequency_eV": 1.62, "highest_plasma_frequency_eV": 3.08, "resistivity_times_mean_free_path_along_best_axis_1e-16_ohm_m2": 14.0, "resistivity_times_mean_free_path_along_worst_axis_1e-16_ohm_m2": 36.7}, "structure": {"cell": {"a": 8.184, "c": 3.45}, "sites": [["Zr", "3f", 0.3965, 0, 0], ["Zr", "3g", 0.7422, 0, 0.5], ["Pd", "1a", 0, 0, 0], ["In", "2d", "1/3", "2/3", 0.5]], "relaxed_in": "r²SCAN", "starting_structure": "a guess, made by putting other elements into a known structure and scaling its cell"}, "ground_state": {"method": "r²SCAN", "program": "dft", "energy_above_hull_meV_per_atom": 37, "magnetic_order": "antiferromagnetic"}, "notes_on_the_results": {"notes": ["The plasma frequency is 1.62 eV in the ab plane and 3.08 along c, with a root mean square of 2.22. On their own k-mesh, these sums have 0.91 states per eV and atom at the Fermi level.", "The resistivity times λ is 36.7 × 10⁻¹⁶ Ω m² in the ab plane and 14.0 along c, with a harmonic mean of 23.8.", "The remaining notes are on the crystal's structure and ground state.", "DFT often gives a metal weak moments that the real one lacks, so this one's may not be real."]}, "run_times": {"this_property": ["r²SCAN single point with band energies, 13 runs (18 atoms, 252 k-points, spin-polarised): from 1.9 min (bands at 45 k-points) to 5.1 min (bands at 320 k-points) on 16 vCPUs (AMD EPYC), summing to 43 min.", "BoltzTraP2, band interpolation and Boltzmann transport, 5 runs (18 atoms, 28 bands): from 4 s (45 irreducible k-points) to 20 s (1,664 irreducible k-points) on 4 vCPUs (Intel Xeon), summing to 40 s.", "Together these used 12 vCPU-hours."]}}